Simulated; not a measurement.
{"material": "Fd-3m YRh₂(110) on F-43m LuNiSb(110)", "family": "metals on semiconductors and insulators", "design": {"substrate": "LuNiSb", "film": "YRh2", "fit": 1}, "method": "One abrupt interface between two stoichiometric slabs in vacuum, at 0 K, with the film strained to the substrate. Each crystal was relaxed beforehand in r²SCAN+rVV10 in VASP. The learned potential PET-MAD ranked its faces and endings, and with D3 chose the arrangement, and but for a ferromagnet set the film's thinning and inner displacements and each slab's far face, which DFT holds as they are. r²SCAN+rVV10 in our DFT code (PAW, 480 eV, dipole correction) relaxed up to 6 Å on each side of the interface, and the same atoms of each slab alone, for up to three pairs of endings. The values are those of the pair with the highest work of separation less what its two cuts cost in the potential. Band edges are those of the unstrained bulk crystals in HSE06, plus any spin–orbit shift from r²SCAN in VASP, lined up by the atoms' potentials in each slab's middle, and followed to the interface along any field there.", "check_against_measurements": {"summary": "The barriers were compared with published measurements on 249 pairs, whatever face was measured and with a pair's two barriers related by its measured gap, and were 0.45 eV off for electrons and 0.53 for holes (root mean square), with the largest misses on wide gaps. Their differences between two substrates under one metal beat predicting none, though for electrons only narrowly without the gaps of over 5 eV, but those between two metals on one substrate didn't: they were 0.44 eV off against 0.38, though 70% of those measured at 0.2 eV or more had the right sign. The works were compared with those of 62 pairs, mostly from liquid drops on ceramics or glass and then raised by 28% (the median by which the solid metals' calculated surface energies exceed their liquids' measured surface tensions), and were 0.76 J/m² too high on average, most of all on nitrides, SiC and diamond, and their differences were worse than predicting none (1.04 against 0.54 J/m²). The dipole is unchecked. Where two metals' barriers were calculated to differ by 0.65 eV or more, the measured difference was typically a third of that, so a ranking of metals is the calculation's, and may not hold in real contacts. The 25 electron barriers that were calculated at 0.6 eV or less, with 1.5 eV or more for holes, were 0.5 eV too low on average. About a fifth of the library was added after this comparison: most of its magnets, ordered alloys and semimetals, every crystal of over 24 atoms, and those with Pr, Nd or a noble gas. Eleven electron barriers with those metals, seven of them Cr's, were then 0.77 eV off, or 0.43 without Cr on BN, which was 2.2 eV too low. Three more were stopped unfinished.", "properties": {"electron barrier": {"bar": "missed, with an error in a change of substrate of 0.63 eV, against a bar of 0.40 and 1.31 for predicting no change", "least_change_taken_as_resolved": "0.65 eV"}, "hole barrier": {"bar": "missed, with an error in a change of substrate of 0.80 eV, against a bar of 0.40 and 1.71 for predicting no change", "least_change_taken_as_resolved": "0.8 eV"}}, "failed": {"a barrier's change between two metals on one substrate": "an error of 0.44 eV, against a bar of 0.40 and 0.38 for predicting no change", "work of separation": "an error in a change of 1.04 J/m², against a bar of 0.45 and 0.54 for predicting no change"}}, "known_limit": "Against measurements of liquid metals on crystals with a gap, this method's works of separation did worse than predicting no change. They are those of ideal, clean faces, and can be many times the measured ones, above all on diamond, SiC and nitrides. Where our DFT code holds a lanthanide's 4f shell in the core, it uses pslibrary's PAW files with an added f projector. That projector was set by agreement with VASP, so a repeat in VASP isn't wholly independent. Where a line on other endings gives only their values, their warnings weren't printed. Such an ending may have a field, charge in its bands, next to no gap or rearranged atoms, as about half of those in a test of junctions did.", "warnings": ["The 4f electrons of Lu are held in the core, as for a trivalent atom.", "Nothing tests whether the two crystals would react, or whether this interface could be grown. Other faces, endings or oxygen contents can give very different values."], "caution": "Some of these results are doubtful; see the notes after them.", "substrate": {"formula": "LuNiSb", "space_group": "F-43m", "lattice_lengths_A": [6.199, 6.199, 6.199], "face": "(110)", "cells_in_the_ending": 1, "outer_planes_before_relaxing": "LuNiSb, LuNiSb at 2.2 Å", "hse06_gap_eV": 0.34, "spin_orbit_coupling_included": true, "bare_ionisation_energy_eV": 3.82, "bare_electron_affinity_eV": 3.48}, "film": {"formula": "YRh2", "space_group": "Fd-3m", "lattice_lengths_A": [7.482, 7.482, 7.482], "face": "(110)", "cells_in_the_ending": 1, "outer_planes_before_relaxing": "Rh₂, Y₂Rh₂ at 1.3 Å, Rh₂ at 2.6 Å", "bare_work_function_eV": 4.17}, "fit": "2 cells of YRh₂(110) on 3 of LuNiSb(110), with [001] along [1-1-2], in 81.5 Å² and 159 atoms; the film is strained by +1.5% and +1.5% in the plane and −1.3% along its normal", "values": {"electron_barrier_eV": 0.39, "hole_barrier_eV": -0.05, "work_of_separation_J_per_m2": 2.94, "shortest_distance_across_A": 2.31, "interface_dipole_eV": 0.3}, "standard_errors": {"electron_barrier_eV": 0.2, "hole_barrier_eV": 0.2}, "definitions": {"electron_barrier_eV": "The substrate's conduction edge less the Fermi level.", "hole_barrier_eV": "The Fermi level less the substrate's valence edge.", "work_of_separation_J_per_m2": "The energy to part the interface into two relaxed slabs, with the film still strained.", "shortest_distance_across_A": "The shortest distance between an atom of the substrate and one of the film.", "interface_dipole_eV": "How far joining raises the film's levels against the substrate's, from where a common vacuum level puts them.", "standard_errors": "Rough allowances for tied endings, a field in a slab or charge in r²SCAN's bands. They aren't statistical, and leave out the method's own error."}, "search": ["the learned potential PET-MAD, with D3's dispersion, relaxed 32 placings of 3 pairs of endings, and has a work of separation of 3.04 J/m² for this one", "LuNiSb ends, before relaxing and in one cell of its face, in LuNiSb, LuNiSb at 2.2 Å", "YRh₂ ends, before relaxing and in one cell of its face, in Rh₂, Y₂Rh₂ at 1.3 Å, Rh₂ at 2.6 Å"], "other_endings": ["in the same DFT with YRh₂ ending in Rh, Y₂Rh₂ at 1.3 Å, Rh₂ at 2.6 Å, which ranks 0.32 J/m² behind: electron barrier 0.38 eV, hole barrier −0.03 eV, dipole +0.14 eV and work of separation 2.60 J/m²", "in the same DFT with YRh₂ ending in Y₂Rh₂, Rh₂ at 1.3 Å, Y₂Rh₂ at 2.6 Å, which ranks 0.46 J/m² behind: electron barrier 0.32 eV, hole barrier 0.02 eV, dipole −0.24 eV and work of separation 2.49 J/m²"], "bonding": "shortest distance across 2.31 Å (Rh–Ni, the film's atom first); contacts within 1.17 times their covalent radii and 0.7 Å of both atoms' shortest: Rh–Ni 6.1 per nm² at 2.31–2.71 Å, Rh–Sb 7.4 per nm² at 2.65–3.12 Å, Rh–Lu 12.3 per nm² at 2.77–3.32 Å, Y–Ni 2.5 per nm² at 3.09–3.12 Å, Y–Lu 4.9 per nm² at 3.16–3.46 Å, Y–Sb 4.9 per nm² at 3.17–3.33 Å", "structure": {"cell_A": [[4.383, 6.199, 0.0], [-8.766, 6.199, 0.0], [0.0, 0.0, 50.4]], "symbols": "Lu Ni Sb Lu Ni Sb Lu Ni Sb Lu Ni Sb Lu Ni Sb Lu Ni Sb Lu Ni Sb Lu Ni Sb Lu Ni Sb Lu Ni Sb Lu Ni Sb Lu Ni Sb Lu Ni Sb Lu Ni Sb Lu Ni Sb Lu Ni Sb Lu Ni Sb Lu Ni Sb Lu Ni Sb Lu Ni Sb Lu Ni Sb Lu Ni Sb Lu Ni Sb Lu Ni Sb Lu Ni Sb Lu Ni Sb Lu Ni Sb Lu Ni Sb Lu Ni Sb Lu Ni Sb Lu Ni Sb Lu Ni Sb Lu Ni Sb Y Y Rh Rh Rh Rh Y Y Rh Rh Rh Rh Y Y Rh Rh Rh Rh Y Y Rh Rh Rh Rh Y Y Rh Rh Rh Rh Y Y Rh Rh Rh Rh Y Y Rh Rh Rh Rh Y Y Rh Rh Rh Rh Y Y Rh Rh Rh Rh Y Y Rh Rh Rh Rh", "substrate_atoms": 99, "positions_from_the_learned_potential_A": [[-4.38, 6.21, 7.75], [-2.19, 10.8, 7.9], [-4.38, 9.32, 7.67], [-2.19, 9.29, 9.93], [-4.38, 7.73, 9.96], [-2.19, 6.21, 9.94], [-4.38, 6.19, 12.14], [-2.19, 10.85, 12.14], [-4.38, 9.29, 12.14], [-2.19, 9.3, 14.33], [-4.38, 7.75, 14.33], [-2.19, 6.2, 14.33], [-4.38, 12.4, 16.52], [-2.19, 10.85, 16.52], [-4.38, 9.3, 16.52], [-2.19, 9.3, 18.71], [-4.38, 7.75, 18.71], [-2.19, 6.2, 18.71], [-4.38, 6.2, 20.9], [-2.19, 10.85, 20.9], [-4.38, 9.3, 20.9], [-2.19, 9.3, 23.09], [-4.38, 7.75, 23.09], [-2.19, 6.2, 23.09], [-4.37, 6.21, 25.27], [-6.58, 4.66, 25.25], [-4.39, 9.3, 25.29], [-2.17, 9.29, 27.44], [-4.38, 7.76, 27.48], [-2.27, 6.17, 27.49], [-4.57, 6.24, 29.88], [-6.59, 4.77, 29.37], [-4.33, 9.36, 29.66], [0.0, 0.01, 7.75], [2.19, 4.6, 7.9], [-0.0, 3.12, 7.67], [-6.57, 9.29, 9.93], [-0.0, 1.53, 9.96], [-6.57, 6.21, 9.94], [-4.38, 12.39, 12.14], [2.19, 4.65, 12.14], [-0.0, 3.09, 12.14], [-6.57, 9.3, 14.33], [0.0, 1.55, 14.33], [-6.57, 6.2, 14.33], [-0.0, 6.2, 16.52], [2.19, 4.65, 16.52], [0.0, 3.1, 16.52], [-6.57, 9.3, 18.71], [0.0, 1.55, 18.71], [-6.57, 6.2, 18.71], [0.0, 0.0, 20.9], [2.19, 4.65, 20.9], [0.0, 3.1, 20.9], [-6.57, 9.3, 23.09], [-0.0, 1.55, 23.09], [-6.57, 6.2, 23.09], [4.37, 6.21, 25.28], [2.2, 4.64, 25.3], [0.02, 3.11, 25.29], [2.19, 3.12, 27.57], [0.01, 1.57, 27.47], [-6.56, 6.26, 27.39], [-8.59, 6.39, 29.78], [2.24, 4.73, 29.78], [-0.07, 3.16, 29.76], [0.0, 6.21, 7.75], [-2.19, 4.6, 7.9], [-4.38, 3.12, 7.67], [-2.19, 3.09, 9.93], [-0.0, 7.73, 9.96], [2.19, 6.21, 9.94], [-0.0, 6.19, 12.14], [-2.19, 4.65, 12.14], [-0.0, 9.29, 12.14], [-2.19, 3.1, 14.33], [-0.0, 7.75, 14.33], [2.19, 6.2, 14.33], [-4.38, 6.2, 16.52], [-2.19, 4.65, 16.52], [-0.0, 9.3, 16.52], [-2.19, 3.1, 18.71], [-0.0, 7.75, 18.71], [2.19, 6.2, 18.71], [0.0, 6.2, 20.9], [-2.19, 4.65, 20.9], [-0.0, 9.3, 20.9], [-2.19, 3.1, 23.09], [0.0, 7.75, 23.09], [2.19, 6.2, 23.09], [0.0, 6.19, 25.3], [-2.19, 4.65, 25.27], [-0.0, 9.3, 25.26], [-2.2, 3.06, 27.44], [-0.02, 7.73, 27.41], [2.24, 6.19, 27.53], [-0.05, 6.22, 29.56], [-2.28, 4.56, 29.56], [-4.31, 3.06, 29.68], [-4.81, 11.03, 42.73], [0.53, 4.63, 42.73], [-2.14, 3.18, 42.63], [0.05, 1.63, 42.63], [2.2, 7.0, 41.67], [-6.49, 8.66, 41.67], [-0.52, 3.15, 40.18], [-8.15, 6.32, 40.18], [2.24, 4.73, 40.29], [0.04, 6.28, 40.29], [-6.53, 8.61, 39.03], [2.24, 7.06, 39.03], [-4.9, 10.93, 37.66], [0.6, 4.75, 37.66], [-2.15, 3.19, 37.66], [0.04, 1.64, 37.66], [2.23, 7.06, 36.36], [-6.53, 8.61, 36.36], [-0.5, 3.15, 35.03], [-8.18, 6.32, 35.02], [2.24, 4.74, 34.96], [0.06, 6.3, 35.07], [-6.58, 8.49, 33.69], [2.3, 7.17, 33.73], [-4.93, 10.97, 32.46], [0.58, 4.69, 32.46], [-2.1, 3.43, 31.97], [0.01, 1.67, 32.26], [2.08, 7.0, 31.14], [-6.47, 8.61, 31.03], [-0.42, 7.93, 42.73], [-3.86, 7.73, 42.73], [-6.52, 6.28, 42.63], [-4.34, 4.73, 42.63], [-2.19, 10.1, 41.67], [-2.11, 5.57, 41.67], [-4.91, 6.25, 40.18], [-3.76, 3.22, 40.18], [-2.14, 7.83, 40.29], [-4.34, 9.38, 40.29], [-2.15, 5.51, 39.03], [-2.15, 10.16, 39.03], [-0.51, 7.83, 37.66], [-3.79, 7.85, 37.66], [-6.53, 6.29, 37.66], [-4.34, 4.74, 37.66], [-2.15, 10.16, 36.36], [-2.15, 5.51, 36.36], [-4.94, 6.24, 35.09], [-3.74, 3.25, 35.14], [-2.14, 7.83, 35.06], [-4.36, 9.39, 35.07], [-2.13, 5.38, 33.83], [-2.17, 10.27, 33.79], [-0.31, 7.96, 32.6], [-3.87, 7.87, 32.66], [-6.63, 6.17, 32.1], [-4.34, 4.8, 32.49], [-2.11, 9.64, 31.29], [-2.1, 6.16, 31.42]], "relaxed_positions_A": [[-4.38, 6.21, 7.75], [-2.19, 10.8, 7.9], [-4.38, 9.32, 7.67], [-2.19, 9.29, 9.93], [-4.38, 7.73, 9.96], [-2.19, 6.21, 9.94], [-4.38, 6.19, 12.14], [-2.19, 10.85, 12.14], [-4.38, 9.29, 12.14], [-2.19, 9.3, 14.33], [-4.38, 7.75, 14.33], [-2.19, 6.2, 14.33], [-4.38, 12.4, 16.52], [-2.19, 10.85, 16.52], [-4.38, 9.3, 16.52], [-2.19, 9.3, 18.71], [-4.38, 7.75, 18.71], [-2.19, 6.2, 18.71], [-4.38, 6.2, 20.9], [-2.19, 10.85, 20.9], [-4.38, 9.3, 20.9], [-2.19, 9.3, 23.09], [-4.38, 7.75, 23.09], [-2.19, 6.2, 23.09], [-4.38, 6.2, 25.27], [-6.58, 4.66, 25.25], [-4.39, 9.29, 25.28], [-2.18, 9.27, 27.41], [-4.38, 7.74, 27.48], [-2.27, 6.16, 27.49], [-4.61, 6.23, 29.88], [-6.59, 4.71, 29.35], [-4.33, 9.35, 29.65], [0.0, 0.01, 7.75], [2.19, 4.6, 7.9], [-0.0, 3.12, 7.67], [-6.57, 9.29, 9.93], [-0.0, 1.53, 9.96], [-6.57, 6.21, 9.94], [-4.38, 12.39, 12.14], [2.19, 4.65, 12.14], [-0.0, 3.09, 12.14], [-6.57, 9.3, 14.33], [0.0, 1.55, 14.33], [-6.57, 6.2, 14.33], [0.0, 6.2, 16.52], [2.19, 4.65, 16.52], [0.0, 3.1, 16.52], [-6.57, 9.3, 18.71], [0.0, 1.55, 18.71], [-6.57, 6.2, 18.71], [0.0, 0.0, 20.9], [2.19, 4.65, 20.9], [0.0, 3.1, 20.9], [-6.57, 9.3, 23.09], [0.0, 1.55, 23.09], [-6.57, 6.2, 23.09], [4.37, 6.21, 25.28], [2.2, 4.64, 25.3], [0.01, 3.1, 25.29], [2.2, 3.11, 27.54], [0.02, 1.57, 27.5], [-6.57, 6.24, 27.39], [-8.58, 6.38, 29.79], [2.25, 4.71, 29.78], [-0.04, 3.15, 29.74], [0.0, 6.21, 7.75], [-2.19, 4.6, 7.9], [-4.38, 3.12, 7.67], [-2.19, 3.09, 9.93], [-0.0, 7.73, 9.96], [2.19, 6.21, 9.94], [-0.0, 6.19, 12.14], [-2.19, 4.65, 12.14], [-0.0, 9.29, 12.14], [-2.19, 3.1, 14.33], [0.0, 7.75, 14.33], [2.19, 6.2, 14.33], [-4.38, 6.2, 16.52], [-2.19, 4.65, 16.52], [0.0, 9.3, 16.52], [-2.19, 3.1, 18.71], [0.0, 7.75, 18.71], [2.19, 6.2, 18.71], [0.0, 6.2, 20.9], [-2.19, 4.65, 20.9], [0.0, 9.3, 20.9], [-2.19, 3.1, 23.09], [0.0, 7.75, 23.09], [2.19, 6.2, 23.09], [0.0, 6.18, 25.29], [-2.19, 4.64, 25.28], [-0.0, 9.29, 25.25], [-2.2, 3.05, 27.44], [-0.02, 7.73, 27.4], [2.24, 6.18, 27.51], [-0.04, 6.22, 29.55], [-2.26, 4.52, 29.59], [-4.34, 3.06, 29.64], [-4.8, 11.07, 42.74], [0.53, 4.66, 42.74], [-2.14, 3.22, 42.64], [0.05, 1.66, 42.64], [2.2, 7.03, 41.68], [-6.49, 8.7, 41.68], [-0.52, 3.18, 40.19], [-8.14, 6.35, 40.19], [2.24, 4.77, 40.3], [0.05, 6.31, 40.3], [-6.53, 8.64, 39.04], [2.24, 7.09, 39.04], [-4.89, 10.96, 37.67], [0.6, 4.78, 37.67], [-2.15, 3.22, 37.67], [0.05, 1.67, 37.67], [2.24, 7.1, 36.37], [-6.53, 8.65, 36.37], [-0.51, 3.19, 34.99], [-8.18, 6.36, 35.0], [2.24, 4.78, 35.0], [0.06, 6.34, 35.09], [-6.56, 8.56, 33.72], [2.29, 7.15, 33.75], [-4.93, 11.0, 32.43], [0.6, 4.71, 32.43], [-2.09, 3.48, 32.06], [0.03, 1.72, 32.28], [2.07, 7.07, 31.12], [-6.45, 8.6, 31.05], [-0.42, 7.97, 42.74], [-3.85, 7.76, 42.74], [-6.52, 6.32, 42.64], [-4.33, 4.76, 42.64], [-2.18, 10.13, 41.68], [-2.1, 5.6, 41.68], [-4.91, 6.28, 40.19], [-3.76, 3.25, 40.19], [-2.14, 7.87, 40.3], [-4.34, 9.41, 40.3], [-2.15, 5.54, 39.04], [-2.14, 10.19, 39.04], [-0.51, 7.86, 37.67], [-3.78, 7.88, 37.67], [-6.53, 6.32, 37.67], [-4.34, 4.77, 37.67], [-2.15, 10.19, 36.37], [-2.15, 5.55, 36.37], [-4.93, 6.28, 35.06], [-3.73, 3.27, 35.09], [-2.14, 7.87, 35.1], [-4.36, 9.43, 35.08], [-2.12, 5.49, 33.86], [-2.17, 10.26, 33.83], [-0.32, 7.95, 32.53], [-3.84, 7.91, 32.61], [-6.62, 6.2, 32.22], [-4.34, 4.81, 32.52], [-2.1, 9.72, 31.33], [-2.11, 6.18, 31.4]], "largest_force_eV_per_A": 0.07}, "notes_on_the_results": {"warnings": ["The Fermi level has reached r²SCAN's own valence band, whose carriers hold it back, so the barriers are less sure. The edges are read just behind the relaxed atoms.", "A negative barrier's size isn't reliable, since the edges were corrected after the charge had settled, and the k-mesh misses the band's extremum. It means that there is little or no barrier, and that the other is about the gap."]}, "run_times": ["structure search with the learned potential PET-MAD and D3 (159 atoms): 255 s on 16 vCPUs (Intel Xeon).", "r²SCAN+rVV10 potentials and edges of a bulk crystal in our DFT code (3 atoms): 5 s on 16 vCPUs (AMD EPYC).", "HSE06 band edges of a bulk crystal in our DFT code (3 atoms): 75 s on 16 vCPUs (AMD EPYC).", "r²SCAN+rVV10 relaxation of a slab in our DFT code, 5 runs (99 to 159 atoms): 1,207 to 7,927 s each on 16 vCPUs (AMD EPYC, Intel Xeon).", "r²SCAN+rVV10 single point of a slab in our DFT code, 3 runs (159 atoms): 1,419 to 1,732 s each on 60 vCPUs (AMD EPYC).", "r²SCAN+rVV10 single point of a slab in our DFT code (99 atoms): 2,851 s on 16 vCPUs (Intel Xeon).", "r²SCAN+rVV10 relaxation of a slab in our DFT code, 3 runs (60 atoms): 70 to 87 s each on 16 vCPUs (AMD EPYC, Intel Xeon).", "r²SCAN+rVV10 single point of a slab in our DFT code, 3 runs (60 atoms): 53 to 68 s each on 16 vCPUs (AMD EPYC)."]}